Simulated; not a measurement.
{"formula": "TiPd4Pt", "space_group": "Cmmm", "property": "plasma frequency and Fermi velocity", "method": {"name": "r²SCAN", "program": "The DFT code and BoltzTraP2 26.3.1", "known_error": "In our tests on 28 metals, its plasma frequencies missed the measured ones by 13% in the median and were mostly too high, most of all in the magnets Fe and FeSn, at 1.7 and 2.6 times the measured."}, "notes": ["BoltzTraP2 interpolated the bands from 961 irreducible k-points. The sums over the Fermi surface are at 300 K, without spin–orbit coupling. The plasma frequency is Drude's, unscreened. All electrons are taken to have one mean free path λ, which isn't calculated. Correlations that make electrons heavier are left out."], "values": {"plasma_frequency_eV": 4.24, "rms_fermi_velocity_1e5_m_per_s": 4.72, "resistivity_times_mean_free_path_1e-16_ohm_m2": 13.7, "lowest_plasma_frequency_eV": 4.0, "highest_plasma_frequency_eV": 4.48, "resistivity_times_mean_free_path_along_best_axis_1e-16_ohm_m2": 12.2, "resistivity_times_mean_free_path_along_worst_axis_1e-16_ohm_m2": 14.8}, "structure": {"cell": {"a": 3.895, "b": 11.593, "c": 3.962}, "sites": [["Ti", "2a", 0, 0, 0], ["Pd", "4i", 0, 0.3389, 0], ["Pd", "4j", 0, 0.1649, 0.5], ["Pt", "2c", 0.5, 0, 0.5]], "relaxed_in": "r²SCAN", "starting_structure": "a guess, made by putting other elements into another crystal's structure, and relaxing or resizing it with learned potentials"}, "ground_state": {"method": "r²SCAN", "program": "dft", "energy_above_hull_meV_per_atom": 2, "magnetic_order": "none"}, "notes_on_the_results": {"notes": ["The plasma frequency is 4.48 eV along a, 4.23 along c and 4.00 along b, with a root mean square of 4.24. On their own k-mesh, these sums have 0.46 states per eV and atom at the Fermi level.", "The resistivity times λ is 12.2 × 10⁻¹⁶ Ω m² along a, 14.5 along c and 14.8 along b, with a harmonic mean of 13.7."]}, "run_times": {"this_property": ["r²SCAN single point with band energies, 3 runs (6 atoms, 480 k-points): from 16 s to 23 s (both of those: bands at 320 k-points) on 4 vCPUs (AMD EPYC), summing to 58 s.", "r²SCAN single point with band energies, 2 runs (6 atoms, 480 k-points): 8 s (bands at 375 k-points) and 13 s (bands at 961 k-points) on 16 vCPUs (AMD EPYC).", "BoltzTraP2, band interpolation and Boltzmann transport, 3 runs (6 atoms, 5 bands): from 4 s (149 irreducible k-points) to 9 s (961 irreducible k-points) on 4 vCPUs (Intel Xeon), summing to 17 s.", "Together these used 11 vCPU-minutes."]}}